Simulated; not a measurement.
{"material": "Pm-3m NdZn(110) on Fm-3m PbSe(110)", "family": "metals on semiconductors and insulators", "design": {"substrate": "PbSe", "film": "NdZn", "fit": 1}, "method": "One abrupt interface between two stoichiometric slabs in vacuum, at 0 K, with the film strained to the substrate. Indices are on the axes of each space group's standard setting. Each crystal was relaxed beforehand in r²SCAN+rVV10 in VASP. The learned potential PET-MAD ranked its faces and endings, and with D3 chose the arrangement, and but for magnetic metals and some other magnets set the film's thinning and inner displacements and each slab's far face, which DFT holds as they are. r²SCAN+rVV10 in our DFT code (PAW, 480 eV, dipole correction) relaxed up to 6 Å on each side of the interface, and the same atoms of each slab alone, for up to three pairs of endings. The values are those of the pair with the highest work of separation less the cost of its two cuts, which is the potential's less what the bare slabs gain in DFT. Band edges are those of the unstrained bulk crystals in HSE06, plus any spin–orbit shift, lined up by the atoms' potentials in each slab's middle, and followed to the interface along any field there. The spin–orbit shifts of PbSe are HSE06's own, on that build. They're how far the whole zone's edges move, against the mean potential, when the coupling is turned on.", "check_against_measurements": {"summary": "The barriers were compared with published measurements on 249 pairs, whatever face was measured and with a pair's two barriers related by its measured gap, and were 0.45 eV off for electrons and 0.53 for holes (root mean square), with the largest misses on wide gaps. Their differences between two substrates under one metal beat predicting none, though for electrons only narrowly without the gaps of over 5 eV, but those between two metals on one substrate didn't: they were 0.44 eV off against 0.38, though 70% of those measured at 0.2 eV or more had the right sign. The works were compared with those of 62 pairs, mostly from liquid drops on ceramics or glass and then raised by 28% (the median by which the solid metals' calculated surface energies exceed their liquids' measured surface tensions), and were 0.76 J/m² too high on average, most of all on nitrides, SiC and diamond, and their differences were worse than predicting none (1.04 against 0.54 J/m²). The dipole is unchecked. Where two metals' barriers were calculated to differ by 0.65 eV or more, the measured difference was typically a third of that, so a ranking of metals is the calculation's, and may not hold in real contacts. The 25 electron barriers that were calculated at 0.6 eV or less, with 1.5 eV or more for holes, were 0.5 eV too low on average. About a fifth of the library was added after this comparison: most of its magnets, ordered alloys and semimetals, every crystal of over 24 atoms, and those with Pr, Nd or a noble gas. Eleven electron barriers with those metals, seven of them Cr's, were then 0.77 eV off, or 0.43 without Cr on BN, which was 2.2 eV too low. Three more were stopped unfinished.", "properties": {"electron barrier": {"bar": "missed, with an error in a change of substrate of 0.63 eV, against a bar of 0.40 and 1.31 for predicting no change", "least_change_taken_as_resolved": "0.65 eV"}, "hole barrier": {"bar": "missed, with an error in a change of substrate of 0.80 eV, against a bar of 0.40 and 1.71 for predicting no change", "least_change_taken_as_resolved": "0.8 eV"}}, "failed": {"a barrier's change between two metals on one substrate": "an error of 0.44 eV, against a bar of 0.40 and 0.38 for predicting no change", "work of separation": "an error in a change of 1.04 J/m², against a bar of 0.45 and 0.54 for predicting no change"}}, "known_limit": "Against measurements of liquid metals on crystals with a gap, this method's works of separation did worse than predicting no change. They are those of ideal, clean faces, and can be many times the measured ones, above all on diamond, SiC and nitrides. Our DFT code often warns that a k-mesh, which is shifted off Γ, lacks the crystal's symmetry. For 107 bulk crystals with that warning, the HSE06 gaps were within 0.1 eV of VASP's. Its effect on the slabs is untested.", "warnings": ["The 4f electrons of Nd are held in the core, as for a trivalent atom, by pslibrary's PAW files with an added f projector that was set by agreement with VASP.", "Nothing tests how far the two crystals would react in time, or whether this interface could be grown. Other faces, endings or oxygen contents can give very different values."], "caution": "Some of these results are doubtful; see the notes after them.", "substrate": {"formula": "PbSe", "space_group": "Fm-3m", "lattice_lengths_A": [6.145, 6.145, 6.145], "face": "(110)", "cells_in_the_ending": 1, "outer_planes_before_relaxing": "PbSe, PbSe at 2.2 Å", "on_the_relaxed_bare_face": "each element's outermost atom lies at a depth of 0.0 Å for Se and 0.1 Å for Pb", "hse06_gap_eV": 0.15, "r2scan_rvv10_gap_without_spin_orbit_coupling_eV": 0.57, "spin_orbit_coupling_included": true, "bare_ionisation_energy_eV": 4.69, "bare_electron_affinity_eV": 4.53}, "film": {"formula": "NdZn", "space_group": "Pm-3m", "lattice_lengths_A": [3.652, 3.652, 3.652], "face": "(110)", "cells_in_the_ending": 1, "outer_planes_before_relaxing": "NdZn, NdZn at 2.6 Å", "on_the_relaxed_bare_face": "each element's outermost atom lies at a depth of 0.0 Å for Nd and 0.3 Å for Zn", "note": "The lattice lengths are the unstrained crystal's, and the bare levels the strained film's.", "bare_work_function_eV": 3.3}, "fit": "3 cells of NdZn(110) on 2 of PbSe(110), with [1-11] along [001], in 53.4 Å² and 74 atoms; the film is strained by −2.9% and −2.9% in the plane and +3.3% along its normal", "values": {"electron_barrier_eV": null, "hole_barrier_eV": null, "work_of_separation_J_per_m2": 1.56, "shortest_distance_across_A": 2.45, "interface_dipole_eV": null}, "standard_errors": {"electron_barrier_eV": null, "hole_barrier_eV": null, "interface_dipole_eV": null}, "definitions": {"electron_barrier_eV": "The substrate's conduction edge less the Fermi level.", "hole_barrier_eV": "The Fermi level less the substrate's valence edge.", "work_of_separation_J_per_m2": "The energy to part the interface into two relaxed slabs, with the film still strained.", "shortest_distance_across_A": "The shortest distance between an atom of the substrate and one of the film.", "interface_dipole_eV": "How far joining raises the film's levels against the substrate's, from where a common vacuum level puts them.", "standard_errors": "Rough allowances for tied endings, a field in a slab, charge in r²SCAN's bands or a semimetal's gap on the k-mesh. They aren't statistical, and leave out the method's own error."}, "search": ["the learned potential PET-MAD, with D3's dispersion, relaxed 32 placings, and has a work of separation of 1.63 J/m² for this one", "PbSe ends, before relaxing and in one cell of its face, in PbSe, PbSe at 2.2 Å", "NdZn ends, before relaxing and in one cell of its face, in NdZn, NdZn at 2.6 Å", "the potential has no spin, and was given La in place of Nd"], "other_endings": [], "bonding": "shortest distance across 2.45 Å (Zn–Se, the film's atom first); contacts within 1.17 times their covalent radii and 0.7 Å of both atoms' shortest: Zn–Se 1.9 per nm² at 2.45 Å, Zn–Pb 3.7 per nm² at 2.85–2.89 Å, Nd–Se 7.5 per nm² at 2.91–3.01 Å, Nd–Pb 7.5 per nm² at 3.14–3.58 Å", "structure": {"cell_A": [[0.0, 6.145, 0.0], [-8.69, 0.0, 0.0], [0.0, 0.0, 50.4]], "symbols": "Pb Se Pb Se Pb Se Pb Se Pb Se Pb Se Pb Se Pb Se Pb Se Pb Se Pb Se Pb Se Pb Se Pb Se Pb Se Pb Se Pb Se Pb Se Pb Se Pb Se Pb Se Pb Se Nd Zn Nd Zn Nd Zn Nd Zn Nd Zn Nd Zn Nd Zn Nd Zn Nd Zn Nd Zn Nd Zn Nd Zn Nd Zn Nd Zn Nd Zn", "substrate_atoms": 44, "positions_from_the_learned_potential_A": [[-4.34, 0.2, 7.33], [-4.35, 2.99, 7.29], [-2.18, 3.08, 9.24], [-2.17, 6.14, 9.26], [-4.34, 0.03, 11.65], [-4.34, 3.04, 11.65], [-2.17, 3.07, 13.73], [-2.17, 0.0, 13.73], [-4.35, 0.0, 15.9], [-4.35, 3.07, 15.9], [-2.17, 3.07, 18.07], [-2.17, 0.0, 18.07], [-4.35, 0.0, 20.25], [-4.35, 3.07, 20.25], [-2.17, 3.07, 22.42], [-2.17, 0.0, 22.42], [-4.29, 6.14, 24.69], [-4.28, 3.07, 24.61], [-2.16, 3.17, 26.86], [-2.27, 6.08, 26.9], [-5.89, 5.83, 29.24], [-3.31, 3.09, 30.09], [-8.69, 0.2, 7.33], [-0.0, 2.99, 7.29], [-6.52, 3.08, 9.24], [-6.52, 6.14, 9.26], [-8.69, 0.03, 11.65], [-8.69, 3.04, 11.65], [-6.52, 3.07, 13.73], [-6.52, 0.0, 13.73], [0.0, 0.0, 15.9], [0.0, 3.07, 15.9], [-6.52, 3.07, 18.07], [-6.52, 0.0, 18.07], [0.0, 0.0, 20.25], [0.0, 3.07, 20.25], [-6.52, 3.07, 22.42], [-6.52, 0.0, 22.42], [-0.2, 6.13, 24.76], [-0.01, 3.05, 24.81], [-6.43, 3.09, 26.7], [-6.59, 6.09, 26.53], [-0.2, 0.26, 29.61], [-8.53, 2.99, 28.92], [-3.6, 5.96, 43.11], [-3.6, 2.89, 42.56], [-2.15, 1.87, 39.99], [-5.04, 0.84, 40.54], [-3.61, 5.96, 37.38], [-3.61, 2.89, 37.38], [-2.32, 1.73, 34.88], [-5.35, 1.24, 33.67], [-3.35, 0.05, 31.12], [-3.57, 2.97, 32.57], [-6.5, 1.87, 43.11], [-6.5, 4.94, 42.56], [-5.05, 3.92, 39.99], [-7.94, 2.89, 40.54], [-6.51, 1.87, 37.38], [-6.51, 4.94, 37.38], [-5.22, 4.28, 34.6], [-7.89, 2.66, 34.19], [-6.15, 2.77, 30.67], [-6.72, 5.75, 32.04], [-0.7, 3.92, 43.11], [-0.7, 0.84, 42.56], [-7.94, 5.96, 39.99], [-2.15, 4.94, 40.54], [-0.72, 3.92, 37.38], [-0.72, 0.84, 37.38], [-7.91, 5.83, 34.86], [-2.2, 4.87, 34.11], [-0.75, 3.67, 31.67], [-0.57, 0.74, 32.48]], "relaxed_positions_A": [[-4.34, 0.2, 7.33], [-4.35, 2.99, 7.29], [-2.18, 3.08, 9.24], [-2.17, 6.14, 9.26], [-4.34, 0.03, 11.65], [-4.34, 3.04, 11.65], [-2.17, 3.07, 13.73], [-2.17, 0.0, 13.73], [-4.35, 0.0, 15.9], [-4.35, 3.07, 15.9], [-2.17, 3.07, 18.07], [-2.17, 0.0, 18.07], [-4.35, 0.0, 20.25], [-4.35, 3.07, 20.25], [-2.17, 3.07, 22.42], [-2.17, 0.0, 22.42], [-4.29, 6.17, 24.68], [-4.28, 3.09, 24.62], [-2.18, 3.15, 26.84], [-2.26, 6.12, 26.86], [-5.9, 5.85, 29.32], [-3.35, 3.04, 30.05], [-8.69, 0.2, 7.33], [-0.0, 2.99, 7.29], [-6.52, 3.08, 9.24], [-6.52, 6.14, 9.26], [-8.69, 0.03, 11.65], [-8.69, 3.04, 11.65], [-6.52, 3.07, 13.73], [-6.52, 0.0, 13.73], [0.0, 0.0, 15.9], [0.0, 3.07, 15.9], [-6.52, 3.07, 18.07], [-6.52, 0.0, 18.07], [0.0, 0.0, 20.25], [0.0, 3.07, 20.25], [-6.52, 3.07, 22.42], [-6.52, 0.0, 22.42], [-0.17, 6.16, 24.73], [-0.02, 3.09, 24.8], [-6.48, 3.16, 26.66], [-6.55, 6.18, 26.56], [-0.23, 0.21, 29.46], [-8.52, 3.08, 28.99], [-3.68, 5.94, 42.91], [-3.67, 2.86, 42.37], [-2.23, 1.84, 39.8], [-5.12, 0.81, 40.35], [-3.69, 5.94, 37.19], [-3.69, 2.86, 37.19], [-2.25, 1.76, 34.67], [-5.34, 1.17, 33.67], [-3.39, 0.04, 31.17], [-3.69, 2.93, 32.47], [-6.57, 1.84, 42.91], [-6.57, 4.91, 42.37], [-5.12, 3.89, 39.8], [-8.02, 2.86, 40.35], [-6.58, 1.84, 37.19], [-6.58, 4.91, 37.19], [-5.19, 4.21, 34.52], [-7.82, 2.6, 34.01], [-6.21, 2.75, 30.72], [-6.69, 5.66, 32.06], [-0.78, 3.89, 42.91], [-0.78, 0.81, 42.37], [-8.02, 5.94, 39.8], [-2.22, 4.91, 40.35], [-0.79, 3.89, 37.19], [-0.79, 0.81, 37.19], [-8.03, 5.79, 34.69], [-2.31, 4.92, 34.01], [-0.87, 3.6, 31.66], [-0.57, 0.68, 32.3]], "largest_force_eV_per_A": 0.024}, "notes_on_the_results": {"warnings": ["Spin–orbit coupling may close or invert PbSe's gap, so its edges may be out by a few tenths of an eV.", "The joined cell has rearranged, moving an atom of Pb in PbSe by 1.6 Å and an atom of Nd in NdZn by 1.5 Å, and another search could end elsewhere.", "The crystals have begun to react or mix, and the values include that. These atoms have lost at least half of their shortest bonds to their own crystal, and are bonded to the other: 1 Se of PbSe (from Pb to Zn).", "In the joined cell, through much of the slab of NdZn, some distances between neighbours have changed by about 0.4 Å beyond any strain, so it may no longer have the structure that is named.", "The comparison with measurements had no search of the whole zone, and took every spin–orbit shift from r²SCAN, so it doesn't test how the edges of PbSe are found here."], "why_null": "Values of electron_barrier_eV, hole_barrier_eV and interface_dipole_eV that aren't known to be sound are left out."}, "run_times": ["structure search with the learned potential PET-MAD and D3 (74 atoms): 167 s on 16 vCPUs (AMD EPYC).", "r²SCAN+rVV10 potentials and edges of a bulk crystal in our DFT code (2 atoms): 4 s on 16 vCPUs (AMD EPYC).", "HSE06 band edges of a bulk crystal in our DFT code (2 atoms): 6 s on 16 vCPUs (AMD EPYC).", "r²SCAN+rVV10 relaxation of a slab in our DFT code, 3 runs (30 to 74 atoms): 62 to 285 s each on 16 vCPUs (AMD EPYC, Intel Xeon).", "r²SCAN+rVV10 single point of a slab in our DFT code, 3 runs (30 to 74 atoms): 23 to 176 s each on 16 vCPUs (AMD EPYC).", "HSE06 band edges of PbSe, at listed points and over the zone, in our DFT code (2 atoms): 9 s on 16 vCPUs (Intel Xeon).", "HSE06 band edges of PbSe over the zone, without and with spin–orbit coupling, each started from r²SCAN, in our DFT code (2 atoms): 41 s on 16 vCPUs (Intel Xeon)."]}